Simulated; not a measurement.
{"formula": "LaAg2O4", "space_group": "C2/c", "property": "magnetic ground state among collinear orders", "method": {"name": "r²SCAN", "program": "dft", "known_error": "On insulators without a U in our tests, it told rightly whether a magnet has a net moment or is an antiferromagnet in 124 of 135, missed measured ordered moments by 0.4 μB on average, and gave an order to 9 of 22 that really have none. Its competing phases and elements may have used one too. Put on one zero, their energies agreed within 0.13 meV per atom in nine of ten, but about one magnetic run in fifty ended in another state."}, "notes": ["The moments are spins alone, and a site's is that within a sphere whose radius is about 0.4 of its atom's shortest bond.", "A label such as Ag1 counts that element's sites, in the structure's order."], "caution": "Some of these results are doubtful; see the notes after them.", "structure": {"cell": {"a": 8.47, "b": 10.373, "c": 6.054, "beta": 133.45}, "sites": [["Ag", "4a", 0, 0, 0], ["Ag", "4c", 0.25, 0.25, 0], ["La", "4e", 0, 0.3754, 0.25], ["O", "8f", 0.1593, 0.181, 0.2086], ["O", "8f", 0.2002, 0.4256, 0.0878]], "relaxed_in": "r²SCAN", "starting_structure": "a guess, made by putting other elements into another crystal's structure, and relaxing or resizing it with learned potentials"}, "values": {"magnetic_order": "antiferromagnetic", "kind_of_order_is_decided_in_this_method": true, "net_moment_μB_per_formula_unit": 0.0, "site_moments_μB": {"Ag1": [0.38, -0.38], "O1": [0.12, -0.12], "O2": [0.13, -0.13]}, "list_of_orders": [{"order": "the ground state's order (spins opposed in all of the Ag1–Ag1 pairs at 3.03 Å, all at 6.03 Å, none at 6.06 Å and none at 6.16 Å)", "energy_meV_per_magnetic_atom": -7.0}, {"order": "spins opposed in all of the Ag1–Ag1 pairs at 3.03 Å, none at 6.03 Å, none at 6.06 Å and none at 6.16 Å", "energy_meV_per_magnetic_atom": -3.5}, {"order": "spins opposed in half of the Ag1–Ag1 pairs at 3.03 Å, none at 6.03 Å, all at 6.06 Å and none at 6.16 Å", "energy_meV_per_magnetic_atom": -1.9}, {"order": "spins opposed in half of the Ag1–Ag1 pairs at 3.03 Å, half at 6.03 Å, all at 6.06 Å and all at 6.16 Å", "energy_meV_per_magnetic_atom": -1.3}, {"order": "parallel spins", "energy_meV_per_magnetic_atom": 0}]}, "ground_state": {"method": "r²SCAN", "program": "dft", "energy_above_hull_meV_per_atom": 0}, "notes_on_the_results": {"notes": ["By their coarse meshes of k-points, the list's energies can be several meV off.", "Spins are opposed in all of the Ag1–Ag1 pairs at 3.03 Å. The spins form alternating (1 1 −1) layers, 2.6 Å apart.", "This is the lowest state found from ten collinear starts. The list's distances and energies, per magnetic atom, are from rougher runs with fewer k-points, on the structure relaxed from parallel spins. With the two compared states relaxed and with the full k-points, this state lies 7.1 meV per magnetic atom below parallel spins. The list leaves out further states, from −0.9 up. The atoms that count as magnetic here are half of the Ag.", "Without a U, the gap in r²SCAN of a compound with moments on an open d shell can be several times too narrow."]}}